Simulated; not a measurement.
{"formula": "Ba2H3At", "space_group": "P-3m1", "property": "Bader charges", "method": {"name": "r²SCAN, with Bader's analysis of the density", "program": "our DFT code", "known_error": "In our tests on over 100 crystals, our DFT code's and VASP's mean charges of an element differed by 0.01 e in the median, and by about 0.3 e at most, in perchlorates, where our DFT code's match a calculation with all the electrons."}, "notes": ["A Bader charge is not an oxidation state: in a salt it's usually smaller, and in an alloy it also counts how the atoms share the space.", "Our own script averages the atoms' charges, and gives any maximum of the density on a bond between two like atoms of a non-metal or metalloid to those atoms.", "The values leave out spin–orbit coupling.", "The remaining notes are on the crystal's structure and ground state.", "Nearly all the compounds of At from which the hull is built are copies of like elements' compounds, so a missing competing phase is likelier than usual.", "Spin–orbit coupling, left out unless a result names it, is strong in At. In our r²SCAN tests it raised four astatides' formation energies by 0.2 eV per At atom, lowered KAtF₄'s by as much, and narrowed the astatides' gaps by up to 0.9 eV.", "The gap in r²SCAN is typically 20 to 30% too narrow, by our tests."], "structure": {"cell": {"a": 4.533, "c": 8.275}, "sites": [["Ba", "2d", "1/3", "2/3", 0.1794], ["H", "1a", 0, 0, 0], ["H", "2d", "1/3", "2/3", 0.8592], ["At", "1b", 0, 0, 0.5]], "relaxed_in": "r²SCAN", "starting_structure": "a guess, made by putting other elements into another crystal's structure, with its cell estimated from like compounds, by learned potentials and a fit to DFT's volumes"}, "values": {"mean_charges_e": {"Ba": 1.44, "H": -0.71, "At": -0.74}, "mean_basin_volumes_Å3": {"Ba": 27.5, "H": 13.0, "At": 53.2}}, "ground_state": {"method": "r²SCAN", "program": "our DFT code", "energy_above_hull_meV_per_atom": 0, "magnetic_order": "none"}, "run_times": {"this_property": ["Our DFT code, r²SCAN single point with Bader charges (6 atoms, 320 k-points): 14 s on 4 vCPUs (Intel Xeon)."]}}